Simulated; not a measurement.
{"material": "Pnma PdSi(011) on Pna2₁ BeSiN₂(100)", "family": "metals on semiconductors and insulators", "design": {"substrate": "BeSiN2", "film": "PdSi", "fit": 1}, "method": "One abrupt interface between two stoichiometric slabs in vacuum, at 0 K, with the film strained to the substrate. Each crystal was relaxed beforehand in r²SCAN+rVV10 in VASP. The learned potential PET-MAD ranked its faces and endings, and with D3 chose the arrangement, and but for a ferromagnet set the film's thinning and inner displacements and each slab's far face, which DFT holds as they are. r²SCAN+rVV10 in our DFT code (PAW, 480 eV, dipole correction) relaxed up to 6 Å on each side of the interface, and the same atoms of each slab alone, for up to three pairs of endings. The values are those of the pair with the highest work of separation less what its two cuts cost in the potential. Band edges are those of the unstrained bulk crystals in HSE06, plus any spin–orbit shift from r²SCAN in VASP, lined up by the atoms' potentials in each slab's middle, and followed to the interface along any field there.", "check_against_measurements": {"summary": "The barriers were compared with published measurements on 249 pairs, whatever face was measured and with a pair's two barriers related by its measured gap, and were 0.45 eV off for electrons and 0.53 for holes (root mean square), with the largest misses on wide gaps. Their differences between two substrates under one metal beat predicting none, though for electrons only narrowly without the gaps of over 5 eV, but those between two metals on one substrate didn't: they were 0.44 eV off against 0.38, though 70% of those measured at 0.2 eV or more had the right sign. The works were compared with those of 62 pairs, mostly from liquid drops on ceramics or glass and then raised by 28% (the median by which the solid metals' calculated surface energies exceed their liquids' measured surface tensions), and were 0.76 J/m² too high on average, most of all on nitrides, SiC and diamond, and their differences were worse than predicting none (1.04 against 0.54 J/m²). The dipole is unchecked. Where two metals' barriers were calculated to differ by 0.65 eV or more, the measured difference was typically a third of that, so a ranking of metals is the calculation's, and may not hold in real contacts. The 25 electron barriers that were calculated at 0.6 eV or less, with 1.5 eV or more for holes, were 0.5 eV too low on average. About a fifth of the library was added after this comparison: most of its magnets, ordered alloys and semimetals, every crystal of over 24 atoms, and those with Pr, Nd or a noble gas. Eleven electron barriers with those metals, seven of them Cr's, were then 0.77 eV off, or 0.43 without Cr on BN, which was 2.2 eV too low. Three more were stopped unfinished.", "properties": {"electron barrier": {"bar": "missed, with an error in a change of substrate of 0.63 eV, against a bar of 0.40 and 1.31 for predicting no change", "least_change_taken_as_resolved": "0.65 eV"}, "hole barrier": {"bar": "missed, with an error in a change of substrate of 0.80 eV, against a bar of 0.40 and 1.71 for predicting no change", "least_change_taken_as_resolved": "0.8 eV"}}, "failed": {"a barrier's change between two metals on one substrate": "an error of 0.44 eV, against a bar of 0.40 and 0.38 for predicting no change", "work of separation": "an error in a change of 1.04 J/m², against a bar of 0.45 and 0.54 for predicting no change"}}, "known_limit": "Against measurements of liquid metals on crystals with a gap, this method's works of separation did worse than predicting no change. They are those of ideal, clean faces, and can be many times the measured ones, above all on diamond, SiC and nitrides.", "warnings": ["Nothing tests whether the two crystals would react, or whether this interface could be grown. Other faces, endings or oxygen contents can give very different values."], "caution": "Some of these results are doubtful; see the notes after them.", "substrate": {"formula": "BeSiN2", "space_group": "Pna2_1", "lattice_lengths_A": [4.969, 5.739, 4.672], "face": "(100)", "cells_in_the_ending": 1, "outer_planes_before_relaxing": "BeSiN₂, BeSiN₂ at 0.8 Å, BeSiN₂ at 2.5 Å", "hse06_gap_eV": 6.5, "spin_orbit_coupling_included": false, "bare_ionisation_energy_eV": 7.56, "bare_electron_affinity_eV": 1.06}, "film": {"formula": "PdSi", "space_group": "Pnma", "lattice_lengths_A": [5.599, 3.411, 6.148], "face": "(011)", "cells_in_the_ending": 1, "outer_planes_before_relaxing": "Si₂, Pd₂ at 0.8 Å, Pd₂ at 1.1 Å, Si₂ at 1.9 Å", "bare_work_function_eV": 4.79}, "fit": "2 cells of PdSi(011) on 3 of BeSiN₂(100), with [100] along [010], in 80.4 Å² and 232 atoms; the film is strained by +2.5% and −0.3% in the plane and −1.1% along its normal", "values": {"electron_barrier_eV": 3.49, "hole_barrier_eV": 3.01, "work_of_separation_J_per_m2": 2.18, "shortest_distance_across_A": 1.78, "interface_dipole_eV": 0.24}, "standard_errors": {}, "definitions": {"electron_barrier_eV": "The substrate's conduction edge less the Fermi level.", "hole_barrier_eV": "The Fermi level less the substrate's valence edge.", "work_of_separation_J_per_m2": "The energy to part the interface into two relaxed slabs, with the film still strained.", "shortest_distance_across_A": "The shortest distance between an atom of the substrate and one of the film.", "interface_dipole_eV": "How far joining raises the film's levels against the substrate's, from where a common vacuum level puts them."}, "search": ["the learned potential PET-MAD, with D3's dispersion, relaxed 32 placings, and has a work of separation of 2.19 J/m² for this one", "BeSiN₂ ends, before relaxing and in one cell of its face, in BeSiN₂, BeSiN₂ at 0.8 Å, BeSiN₂ at 2.5 Å", "PdSi ends, before relaxing and in one cell of its face, in Si₂, Pd₂ at 0.8 Å, Pd₂ at 1.1 Å, Si₂ at 1.9 Å"], "other_endings": [], "bonding": "shortest distance across 1.78 Å (Si–N, the film's atom first); contacts within 1.17 times their covalent radii and 0.7 Å of both atoms' shortest: Si–N 3.7 per nm² at 1.78–1.81 Å, Si–Si 1.2 per nm² at 2.39 Å, Pd–Si 2.5 per nm² at 2.41–2.43 Å", "structure": {"cell_A": [[0.0, 5.739, 0.0], [-14.017, 0.0, 0.0], [0.0, 0.0, 40.96]], "symbols": "N Si Be N N Be Si N Si N Be N N Be Si N Si N Be N N Be Si N N Si Be N N Be Si N Si N Be N N Be Si N Si N Be N N Be Si N Si N Be N N Be Si N N Si Be N N Be Si N Si N Be N N Be Si N Si N Be N N Be Si N N Si Be N N Be Si N Si N Be N N Be Si N Si N Be N N Be Si N Si N Be N N Be Si N N Si Be N N Be Si N Si N Be N N Be Si N Si N Be N N Be Si N N Si Be N N Be Si N Si N Be N N Be Si N Si N Be N N Be Si N Si N Be N N Be Si N Si Si Pd Pd Pd Pd Si Si Si Si Pd Pd Pd Pd Si Si Si Si Pd Pd Pd Pd Si Si Si Si Pd Pd Pd Pd Si Si Si Si Pd Pd Pd Pd Si Si Si Si Pd Pd Pd Pd Si Si Si Si Pd Pd Pd Pd Si Si Si Si Pd Pd Pd Pd Si Si", "substrate_atoms": 168, "positions_from_the_learned_potential_A": [[-8.72, 5.06, 6.62], [-7.12, 2.17, 6.86], [-7.17, 5.04, 6.84], [-8.74, 2.18, 6.65], [-6.38, 3.61, 7.29], [-9.33, 0.68, 7.27], [-9.3, 3.68, 7.32], [-6.42, 0.73, 7.42], [-7.01, 0.71, 9.1], [-8.79, 3.6, 9.05], [-7.04, 3.6, 9.16], [-8.74, 0.72, 9.13], [-6.41, 5.03, 9.87], [-9.33, 2.16, 9.88], [-9.32, 5.02, 9.9], [-6.44, 2.14, 9.9], [-7.01, 2.15, 11.54], [-8.78, 5.0, 11.54], [-7.01, 5.02, 11.56], [-8.75, 2.17, 11.57], [-6.42, 3.57, 12.36], [-9.34, 0.72, 12.38], [-9.34, 3.59, 12.39], [-6.44, 0.74, 12.39], [-8.78, 3.6, 14.03], [-7.01, 0.72, 14.03], [-7.01, 3.59, 14.04], [-8.75, 0.7, 14.06], [-6.42, 5.04, 14.84], [-9.34, 2.15, 14.86], [-9.34, 5.02, 14.87], [-6.44, 2.13, 14.87], [-7.01, 2.15, 16.51], [-8.78, 5.0, 16.51], [-7.01, 5.02, 16.52], [-8.75, 2.17, 16.54], [-6.42, 3.57, 17.33], [-9.34, 0.72, 17.35], [-9.34, 3.59, 17.36], [-6.44, 0.74, 17.36], [-7.01, 0.72, 19.0], [-8.78, 3.6, 19.0], [-7.01, 3.57, 19.03], [-8.76, 0.73, 19.02], [-6.41, 5.04, 19.79], [-9.36, 2.17, 19.8], [-9.34, 5.03, 19.8], [-6.45, 2.1, 19.9], [-6.96, 2.15, 21.6], [-8.75, 5.08, 21.42], [-6.97, 5.01, 21.5], [-8.72, 2.18, 21.72], [-6.37, 3.61, 22.21], [-9.46, 0.74, 22.16], [-9.35, 3.72, 22.36], [-6.23, 0.7, 22.36], [-4.04, 5.06, 6.62], [-2.45, 2.17, 6.86], [-2.5, 5.04, 6.84], [-4.07, 2.18, 6.65], [-1.71, 3.61, 7.29], [-4.65, 0.68, 7.27], [-4.62, 3.68, 7.32], [-1.75, 0.73, 7.42], [-2.34, 0.71, 9.1], [-4.11, 3.6, 9.05], [-2.37, 3.6, 9.16], [-4.07, 0.72, 9.13], [-1.73, 5.03, 9.87], [-4.66, 2.16, 9.88], [-4.65, 5.02, 9.9], [-1.77, 2.14, 9.9], [-2.33, 2.15, 11.54], [-4.11, 5.0, 11.54], [-2.33, 5.02, 11.56], [-4.08, 2.17, 11.57], [-1.75, 3.57, 12.36], [-4.67, 0.72, 12.38], [-4.67, 3.59, 12.39], [-1.77, 0.74, 12.39], [-4.11, 3.6, 14.03], [-2.33, 0.72, 14.03], [-2.33, 3.59, 14.04], [-4.08, 0.7, 14.06], [-1.75, 5.04, 14.84], [-4.67, 2.15, 14.86], [-4.67, 5.02, 14.87], [-1.77, 2.13, 14.87], [-2.33, 2.15, 16.51], [-4.11, 5.0, 16.51], [-2.33, 5.02, 16.52], [-4.08, 2.17, 16.54], [-1.75, 3.57, 17.33], [-4.67, 0.72, 17.35], [-4.67, 3.59, 17.36], [-1.77, 0.74, 17.36], [-2.33, 0.74, 18.99], [-4.1, 3.59, 18.98], [-2.33, 3.57, 18.99], [-4.08, 0.71, 19.03], [-1.72, 5.03, 19.74], [-4.69, 2.18, 19.79], [-4.68, 5.0, 19.77], [-1.76, 2.12, 19.9], [-2.3, 2.15, 21.58], [-4.05, 5.02, 21.39], [-2.34, 5.0, 21.29], [-4.02, 2.22, 21.56], [-1.72, 3.68, 22.23], [-4.66, 0.75, 21.86], [-4.68, 3.66, 22.37], [-1.72, 0.64, 22.32], [-13.39, 5.06, 6.62], [-11.79, 2.17, 6.86], [-11.84, 5.04, 6.84], [-13.41, 2.18, 6.65], [-11.05, 3.61, 7.29], [-14.0, 0.68, 7.27], [-13.97, 3.68, 7.32], [-11.09, 0.73, 7.42], [-11.69, 0.71, 9.1], [-13.46, 3.6, 9.05], [-11.71, 3.6, 9.16], [-13.41, 0.72, 9.13], [-11.08, 5.03, 9.87], [-14.0, 2.16, 9.88], [-13.99, 5.02, 9.9], [-11.11, 2.14, 9.9], [-11.68, 2.15, 11.54], [-13.45, 5.0, 11.54], [-11.68, 5.02, 11.56], [-13.43, 2.17, 11.57], [-11.09, 3.57, 12.36], [-14.02, 0.72, 12.38], [-14.01, 3.59, 12.39], [-11.12, 0.74, 12.39], [-13.45, 3.6, 14.03], [-11.68, 0.72, 14.03], [-11.68, 3.59, 14.04], [-13.43, 0.7, 14.06], [-11.09, 5.04, 14.84], [-14.02, 2.15, 14.86], [-14.01, 5.02, 14.87], [-11.12, 2.13, 14.87], [-11.68, 2.15, 16.51], [-13.45, 5.0, 16.51], [-11.68, 5.02, 16.52], [-13.43, 2.17, 16.54], [-11.09, 3.57, 17.33], [-14.02, 0.72, 17.35], [-14.01, 3.59, 17.36], [-11.12, 0.74, 17.36], [-11.67, 0.72, 18.99], [-13.44, 3.59, 18.99], [-11.66, 3.58, 19.0], [-13.42, 0.71, 19.03], [-11.08, 5.04, 19.78], [-0.01, 2.17, 19.81], [-14.0, 5.01, 19.79], [-11.11, 2.12, 19.87], [-11.67, 2.17, 21.53], [-13.43, 5.02, 21.44], [-11.67, 5.0, 21.44], [-13.43, 2.2, 21.58], [-11.06, 3.6, 22.23], [-0.06, 0.72, 22.04], [-13.98, 3.65, 22.39], [-11.2, 0.69, 22.35], [-6.42, 3.07, 34.34], [-2.92, 2.16, 34.34], [-4.3, 4.04, 33.62], [-0.8, 1.19, 33.62], [-1.49, 3.97, 33.33], [-5.0, 1.26, 33.34], [-6.42, 5.09, 32.78], [-2.91, 0.14, 32.78], [-4.98, 3.03, 31.57], [-1.48, 2.2, 31.57], [-2.88, 4.08, 30.82], [-6.38, 1.15, 30.83], [-0.02, 4.05, 30.55], [-3.52, 1.18, 30.54], [-4.94, 5.05, 29.77], [-1.43, 0.18, 29.77], [-3.38, 3.05, 28.67], [-6.88, 2.2, 28.72], [-1.31, 4.06, 27.86], [-4.79, 1.19, 27.9], [-5.43, 4.02, 27.65], [-1.95, 1.2, 27.59], [-3.34, 5.07, 26.81], [-6.85, 0.14, 27.03], [-1.92, 3.07, 25.64], [-5.39, 2.26, 25.69], [-6.78, 4.15, 25.2], [-3.37, 1.17, 25.08], [-4.02, 4.19, 24.58], [-0.45, 1.24, 24.71], [-1.94, 5.1, 23.68], [-5.66, 0.29, 24.04], [-13.43, 3.07, 34.34], [-9.93, 2.16, 34.34], [-11.31, 4.04, 33.62], [-7.81, 1.19, 33.62], [-8.5, 3.97, 33.33], [-12.01, 1.26, 33.34], [-13.42, 5.09, 32.78], [-9.92, 0.14, 32.78], [-11.99, 3.03, 31.57], [-8.49, 2.2, 31.57], [-9.89, 4.08, 30.82], [-13.39, 1.15, 30.83], [-7.03, 4.05, 30.55], [-10.53, 1.18, 30.54], [-11.95, 5.05, 29.77], [-8.44, 0.18, 29.77], [-10.48, 3.04, 28.7], [-13.95, 2.19, 28.67], [-8.33, 4.05, 28.03], [-11.86, 1.17, 27.91], [-12.51, 4.03, 27.55], [-8.96, 1.22, 27.72], [-10.37, 5.05, 26.95], [-13.91, 0.17, 26.8], [-8.92, 3.05, 25.87], [-12.46, 2.21, 25.67], [-13.83, 4.18, 24.71], [-10.31, 1.12, 25.3], [-11.08, 4.04, 24.89], [-7.59, 1.18, 25.05], [-8.89, 4.91, 24.33], [-12.05, 0.33, 23.92]], "relaxed_positions_A": [[-8.72, 5.06, 6.62], [-7.12, 2.17, 6.86], [-7.17, 5.04, 6.84], [-8.74, 2.18, 6.65], [-6.38, 3.61, 7.29], [-9.33, 0.68, 7.27], [-9.3, 3.68, 7.32], [-6.42, 0.73, 7.42], [-7.01, 0.71, 9.1], [-8.79, 3.6, 9.05], [-7.04, 3.6, 9.16], [-8.74, 0.72, 9.13], [-6.41, 5.03, 9.87], [-9.33, 2.16, 9.88], [-9.32, 5.02, 9.9], [-6.44, 2.14, 9.9], [-7.01, 2.15, 11.54], [-8.78, 5.0, 11.54], [-7.01, 5.02, 11.56], [-8.75, 2.17, 11.57], [-6.42, 3.57, 12.36], [-9.34, 0.72, 12.38], [-9.34, 3.59, 12.39], [-6.44, 0.74, 12.39], [-8.78, 3.6, 14.03], [-7.01, 0.72, 14.03], [-7.01, 3.59, 14.04], [-8.75, 0.7, 14.06], [-6.42, 5.04, 14.84], [-9.34, 2.15, 14.86], [-9.34, 5.02, 14.87], [-6.44, 2.13, 14.87], [-7.01, 2.15, 16.51], [-8.78, 5.0, 16.51], [-7.01, 5.02, 16.52], [-8.75, 2.17, 16.54], [-6.42, 3.57, 17.33], [-9.34, 0.72, 17.35], [-9.34, 3.59, 17.36], [-6.44, 0.74, 17.36], [-7.0, 0.72, 19.01], [-8.78, 3.6, 19.01], [-7.01, 3.57, 19.04], [-8.76, 0.73, 19.02], [-6.41, 5.03, 19.8], [-9.35, 2.17, 19.84], [-9.34, 5.04, 19.82], [-6.46, 2.11, 19.9], [-6.95, 2.16, 21.62], [-8.74, 5.09, 21.44], [-6.96, 5.01, 21.52], [-8.72, 2.2, 21.71], [-6.35, 3.61, 22.22], [-9.44, 0.75, 22.18], [-9.36, 3.73, 22.39], [-6.24, 0.71, 22.38], [-4.04, 5.06, 6.62], [-2.45, 2.17, 6.86], [-2.5, 5.04, 6.84], [-4.07, 2.18, 6.65], [-1.71, 3.61, 7.29], [-4.65, 0.68, 7.27], [-4.62, 3.68, 7.32], [-1.75, 0.73, 7.42], [-2.34, 0.71, 9.1], [-4.11, 3.6, 9.05], [-2.37, 3.6, 9.16], [-4.07, 0.72, 9.13], [-1.73, 5.03, 9.87], [-4.66, 2.16, 9.88], [-4.65, 5.02, 9.9], [-1.77, 2.14, 9.9], [-2.33, 2.15, 11.54], [-4.11, 5.0, 11.54], [-2.33, 5.02, 11.56], [-4.08, 2.17, 11.57], [-1.75, 3.57, 12.36], [-4.67, 0.72, 12.38], [-4.67, 3.59, 12.39], [-1.77, 0.74, 12.39], [-4.11, 3.6, 14.03], [-2.33, 0.72, 14.03], [-2.33, 3.59, 14.04], [-4.08, 0.7, 14.06], [-1.75, 5.04, 14.84], [-4.67, 2.15, 14.86], [-4.67, 5.02, 14.87], [-1.77, 2.13, 14.87], [-2.33, 2.15, 16.51], [-4.11, 5.0, 16.51], [-2.33, 5.02, 16.52], [-4.08, 2.17, 16.54], [-1.75, 3.57, 17.33], [-4.67, 0.72, 17.35], [-4.67, 3.59, 17.36], [-1.77, 0.74, 17.36], [-2.33, 0.71, 18.99], [-4.1, 3.58, 18.99], [-2.33, 3.56, 19.01], [-4.09, 0.7, 19.02], [-1.73, 5.01, 19.75], [-4.68, 2.17, 19.83], [-4.68, 5.0, 19.79], [-1.77, 2.1, 19.86], [-2.31, 2.14, 21.54], [-4.05, 5.02, 21.4], [-2.32, 4.96, 21.38], [-4.04, 2.21, 21.56], [-1.72, 3.59, 22.15], [-4.65, 0.74, 21.9], [-4.65, 3.68, 22.41], [-1.73, 0.63, 22.28], [-13.39, 5.06, 6.62], [-11.79, 2.17, 6.86], [-11.84, 5.04, 6.84], [-13.41, 2.18, 6.65], [-11.05, 3.61, 7.29], [-14.0, 0.68, 7.27], [-13.97, 3.68, 7.32], [-11.09, 0.73, 7.42], [-11.69, 0.71, 9.1], [-13.46, 3.6, 9.05], [-11.71, 3.6, 9.16], [-13.41, 0.72, 9.13], [-11.08, 5.03, 9.87], [-14.0, 2.16, 9.88], [-13.99, 5.02, 9.9], [-11.11, 2.14, 9.9], [-11.68, 2.15, 11.54], [-13.45, 5.0, 11.54], [-11.68, 5.02, 11.56], [-13.43, 2.17, 11.57], [-11.09, 3.57, 12.36], [-14.02, 0.72, 12.38], [-14.01, 3.59, 12.39], [-11.12, 0.74, 12.39], [-13.45, 3.6, 14.03], [-11.68, 0.72, 14.03], [-11.68, 3.59, 14.04], [-13.43, 0.7, 14.06], [-11.09, 5.04, 14.84], [-14.02, 2.15, 14.86], [-14.01, 5.02, 14.87], [-11.12, 2.13, 14.87], [-11.68, 2.15, 16.51], [-13.45, 5.0, 16.51], [-11.68, 5.02, 16.52], [-13.43, 2.17, 16.54], [-11.09, 3.57, 17.33], [-14.02, 0.72, 17.35], [-14.01, 3.59, 17.36], [-11.12, 0.74, 17.36], [-11.67, 0.72, 19.0], [-13.44, 3.58, 19.0], [-11.66, 3.58, 19.02], [-13.42, 0.7, 19.03], [-11.08, 5.04, 19.79], [-0.02, 2.16, 19.83], [-14.01, 5.0, 19.81], [-11.12, 2.12, 19.88], [-11.68, 2.18, 21.55], [-13.43, 5.01, 21.45], [-11.68, 5.0, 21.47], [-13.43, 2.19, 21.61], [-11.05, 3.61, 22.21], [-0.08, 0.71, 22.03], [-14.06, 3.66, 22.41], [-11.18, 0.71, 22.37], [-6.43, 3.22, 34.52], [-2.93, 2.31, 34.52], [-4.31, 4.19, 33.8], [-0.81, 1.35, 33.8], [-1.51, 4.13, 33.52], [-5.01, 1.42, 33.52], [-6.43, 5.24, 32.96], [-2.92, 0.3, 32.96], [-5.0, 3.19, 31.75], [-1.49, 2.35, 31.75], [-2.89, 4.23, 31.0], [-6.39, 1.3, 31.01], [-0.03, 4.2, 30.73], [-3.53, 1.33, 30.72], [-4.95, 5.21, 29.95], [-1.44, 0.33, 29.95], [-3.35, 3.17, 28.83], [-6.85, 2.38, 28.88], [-1.34, 4.22, 27.96], [-4.79, 1.34, 28.01], [-5.39, 4.18, 27.81], [-1.92, 1.36, 27.8], [-3.35, 5.29, 26.92], [-6.84, 0.28, 27.17], [-1.92, 3.41, 25.59], [-5.44, 2.39, 25.77], [-6.82, 4.28, 25.38], [-3.36, 1.44, 25.21], [-4.04, 4.4, 24.65], [-0.49, 1.54, 25.05], [-1.94, 5.68, 23.91], [-5.75, 0.37, 24.07], [-13.44, 3.22, 34.52], [-9.94, 2.31, 34.52], [-11.32, 4.19, 33.8], [-7.82, 1.35, 33.8], [-8.51, 4.13, 33.52], [-12.02, 1.42, 33.52], [-13.44, 5.24, 32.96], [-9.93, 0.3, 32.96], [-12.0, 3.19, 31.75], [-8.5, 2.35, 31.75], [-9.9, 4.23, 31.0], [-13.4, 1.3, 31.01], [-7.04, 4.2, 30.73], [-10.54, 1.33, 30.72], [-11.96, 5.21, 29.95], [-8.45, 0.33, 29.95], [-10.45, 3.15, 28.88], [-13.92, 2.39, 28.83], [-8.33, 4.22, 28.17], [-11.85, 1.3, 28.09], [-12.49, 4.17, 27.73], [-8.92, 1.37, 27.87], [-10.38, 5.23, 27.15], [-13.89, 0.3, 26.99], [-8.93, 3.15, 26.01], [-12.42, 2.33, 25.8], [-13.83, 4.44, 24.68], [-10.3, 1.22, 25.4], [-11.06, 4.17, 25.14], [-7.6, 1.28, 25.18], [-8.89, 4.98, 24.37], [-11.95, 0.38, 23.98]], "largest_force_eV_per_A": 0.058}, "notes_on_the_results": {"warnings": ["Alone, the slab of BeSiN₂ has states deep in its gap, as a face that isn't fully reconstructed does. Its bare levels, the dipole and the work may therefore be far from a real surface's."]}, "run_times": ["structure search with the learned potential PET-MAD and D3 (232 atoms): 803 s on 16 vCPUs (AMD EPYC).", "r²SCAN+rVV10 potentials and edges of a bulk crystal in our DFT code (16 atoms): 6 s on 16 vCPUs (AMD EPYC).", "HSE06 band edges of a bulk crystal in our DFT code (16 atoms): 7 s on 16 vCPUs (AMD EPYC).", "r²SCAN+rVV10 relaxation of a slab in our DFT code, 3 runs (64 to 232 atoms): 105 to 1,059 s each on 16 vCPUs (AMD EPYC).", "r²SCAN+rVV10 single point of a slab in our DFT code, 3 runs (64 to 232 atoms): 35 to 288 s each on 16 vCPUs (AMD EPYC)."]}